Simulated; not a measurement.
{"material": "amorphous Si₈₅Sc₁₅ oxynitride with 27% N", "family": "silicate, aluminate and oxynitride glasses", "design": {"Al": 0, "Mg": 0, "Sr": 0, "La": 0, "Y": 0, "Sc": 15, "Ta": 0, "Ti": 0, "nitrogen": 27}, "nominal_atomic_percent": {"Si": 31.53, "Sc": 5.56, "O": 45.92, "N": 16.98}, "method": "One small cell of this glass, which a learned potential quenched from the melt. r²SCAN in the DFT code relaxed the atoms without spin, in a cell whose volume the potential had set, and HSE06 was run on the result. A gap lies between a cell's highest filled and lowest empty levels at Γ, so tail and defect states count. The formation energy is from the elements' crystals and O₂ and N₂ molecules, with no correction. The quench is many orders of magnitude faster than any real melt's, and the glass has no hydrogen or pores, so a deposited film may be denser or lighter. This composition may crystallise, unmix or lose nitrogen when it is really melted.", "check_against_measurements": "None of these values has been checked against measurements.", "atoms_in_the_cell": {"N": 14, "O": 37, "Sc": 4, "Si": 26}, "shows_crystalline_order": false, "formation_energy_ev_per_atom": -2.434, "r2scan_gap_ev": 3.89, "hse06_gap_ev": 5.116, "relaxation": {"converged": true, "steps": 9, "energy_change_ev": -0.103, "largest_force_left_ev_per_angstrom": 0.011}, "structure_from_the_learned_potential": {"cubic_cell_side_angstrom": 10.21, "positions_angstrom": {"N": [[0.34, 2.494, 3.159], [5.469, 2.39, 4.476], [9.241, 6.496, 5.431], [3.264, 6.081, 2.391], [0.928, 0.223, 4.745], [6.996, 7.357, 5.115], [3.765, 2.539, 9.021], [3.682, 0.372, 3.713], [9.006, 0.725, 2.553], [4.841, 5.232, 9.144], [2.97, 8.163, 8.254], [3.961, 3.821, 6.603], [3.017, 3.581, 3.796], [3.146, 1.55, 6.05]], "O": [[7.491, 6.346, 9.876], [5.221, 8.696, 6.704], [0.752, 4.492, 5.078], [1.442, 2.953, 7.777], [4.061, 3.775, 1.176], [5.45, 4.684, 3.19], [9.432, 1.694, 6.388], [7.813, 8.719, 1.532], [7.579, 0.83, 0.261], [4.498, 0.041, 8.856], [3.574, 8.65, 1.718], [7.629, 3.0, 2.944], [8.916, 2.969, 0.817], [6.285, 3.148, 10.137], [9.792, 7.485, 9.479], [6.214, 0.555, 2.427], [6.417, 4.823, 7.127], [4.829, 7.79, 3.844], [1.842, 0.531, 9.402], [4.1, 6.401, 6.571], [0.99, 4.844, 2.474], [0.739, 7.312, 1.577], [5.486, 6.803, 1.273], [1.484, 0.056, 2.176], [8.379, 2.541, 8.57], [7.449, 4.547, 4.842], [6.089, 9.927, 4.81], [5.582, 7.881, 9.112], [9.101, 5.261, 8.036], [8.83, 9.315, 5.64], [3.685, 0.934, 1.029], [2.825, 8.809, 5.671], [0.357, 9.924, 7.474], [1.448, 6.687, 6.617], [8.057, 7.725, 7.612], [1.375, 6.89, 4.089], [8.247, 6.077, 2.825]], "Sc": [[1.176, 8.805, 8.986], [8.156, 3.951, 6.975], [8.934, 7.174, 1.311], [0.104, 1.698, 8.259]], "Si": [[7.636, 0.075, 1.737], [3.414, 0.979, 9.644], [7.713, 2.393, 10.044], [4.734, 3.666, 9.913], [3.108, 10.143, 2.162], [1.293, 3.785, 3.682], [2.865, 7.505, 6.706], [3.004, 2.682, 7.455], [4.369, 7.368, 2.336], [1.583, 6.372, 2.545], [8.643, 6.647, 8.676], [9.021, 2.453, 2.369], [4.577, 8.765, 8.222], [3.914, 4.509, 2.61], [7.918, 6.1, 4.376], [6.479, 3.624, 3.853], [3.915, 2.874, 5.147], [0.659, 6.116, 5.317], [5.666, 8.392, 5.134], [9.96, 0.208, 6.0], [0.411, 0.746, 3.183], [4.843, 5.115, 7.331], [5.396, 0.773, 3.823], [2.643, 0.147, 5.13], [5.799, 6.515, 9.909], [8.348, 7.842, 6.038]]}}, "structure_relaxed_by_dft": {"cubic_cell_side_angstrom": 10.21, "positions_angstrom": {"N": [[0.327, 2.514, 3.172], [5.481, 2.389, 4.477], [9.236, 6.468, 5.44], [3.264, 6.101, 2.42], [0.939, 0.234, 4.742], [7.004, 7.349, 5.119], [3.764, 2.519, 9.024], [3.704, 0.363, 3.717], [9.009, 0.737, 2.545], [4.825, 5.223, 9.136], [2.961, 8.18, 8.24], [3.945, 3.821, 6.608], [3.021, 3.573, 3.795], [3.16, 1.54, 6.055]], "O": [[7.465, 6.342, 9.866], [5.188, 8.701, 6.677], [0.781, 4.487, 5.087], [1.445, 2.893, 7.776], [4.063, 3.799, 1.181], [5.446, 4.699, 3.211], [9.427, 1.65, 6.401], [7.848, 8.72, 1.547], [7.583, 0.834, 0.259], [4.521, 0.028, 8.87], [3.548, 8.661, 1.711], [7.603, 3.003, 2.884], [8.938, 2.957, 0.789], [6.272, 3.143, 10.156], [9.792, 7.437, 9.506], [6.222, 0.546, 2.43], [6.383, 4.884, 7.102], [4.843, 7.836, 3.821], [1.875, 0.477, 9.416], [4.076, 6.409, 6.565], [1.004, 4.87, 2.481], [0.74, 7.359, 1.618], [5.474, 6.835, 1.254], [1.495, 0.109, 2.162], [8.327, 2.556, 8.551], [7.46, 4.525, 4.835], [6.132, 9.929, 4.817], [5.569, 7.856, 9.064], [9.058, 5.254, 8.043], [8.87, 9.283, 5.607], [3.72, 0.939, 1.037], [2.807, 8.797, 5.664], [0.373, 9.918, 7.479], [1.423, 6.688, 6.642], [8.099, 7.748, 7.622], [1.359, 6.884, 4.109], [8.272, 6.075, 2.83]], "Sc": [[1.196, 8.789, 8.988], [8.076, 3.979, 7.002], [8.955, 7.165, 1.315], [0.073, 1.688, 8.254]], "Si": [[7.644, 0.069, 1.728], [3.436, 0.96, 9.656], [7.7, 2.401, 10.039], [4.722, 3.661, 9.914], [3.114, 10.165, 2.164], [1.297, 3.801, 3.678], [2.837, 7.5, 6.704], [3.008, 2.664, 7.456], [4.363, 7.389, 2.329], [1.58, 6.4, 2.567], [8.63, 6.652, 8.689], [9.029, 2.462, 2.353], [4.572, 8.772, 8.201], [3.914, 4.522, 2.619], [7.925, 6.086, 4.376], [6.486, 3.623, 3.838], [3.914, 2.863, 5.148], [0.657, 6.102, 5.333], [5.689, 8.394, 5.121], [9.975, 0.179, 6.008], [0.409, 0.766, 3.189], [4.805, 5.133, 7.33], [5.42, 0.763, 3.83], [2.654, 0.139, 5.127], [5.784, 6.513, 9.896], [8.36, 7.818, 6.038]]}}, "run_times": ["a learned potential's quench at 7 K/ps in LAMMPS, 4 melts to a run, 4 runs (399 to 402 atoms): 5,190 to 5,293 s each on 4 vCPUs (AMD EPYC).", "a learned potential's quench of 6 small cells in LAMMPS (81 atoms): 215 s on 4 vCPUs (AMD EPYC).", "r²SCAN relaxation, 6 runs (78 to 81 atoms): 31 to 63 s each on 16 vCPUs (AMD EPYC).", "r²SCAN single point, 6 runs (78 to 81 atoms): 5 to 13 s each on 16 vCPUs (AMD EPYC).", "HSE06 single point, 6 runs (78 to 81 atoms): 12 to 22 s each on 16 vCPUs (AMD EPYC)."]}